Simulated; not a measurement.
{"reaction": "Nb(CH3)3Cl2 + SiH2Cl2 → Nb(CH3)2Cl3 + SiH2ClCH3", "what": "Exchange of ligands in the gas: CH3 on Nb changes places with Cl on the Si of SiH2Cl2.", "about": "One reaction of two uncharged molecules in the gas. The first is a precursor for atomic layer or chemical vapour deposition, a fragment of one or the product of its earlier exchanges, and the other a co-reactant, etchant, by-product or radical that it may meet. Such reactions run where doses overlap, and are only analogues of those on a surface. The reaction was listed by rule, so the same pair may react faster in another way, and its molecules may never have been made. Each is taken as a monomer, though some, such as BH3 and many of Al's, dimerise. Formulas show which atoms are joined, and no multiple bonds.", "method": {"program": "PySCF 2.15.1, in Gaussian basis sets with density fitting. Elements beyond Kr have scalar-relativistic core potentials, and lighter ones no relativity.", "search": "The learned potential OrbMol-v2 searched each molecule's shapes, conformers and spins. It sought the path from random guesses with the bonds half made, and by drawing the free molecules together, and followed each saddle down on both sides. Isomers of one complex are taken to interconvert freely.", "structures": "The lowest few forms of each molecule and the lowest path's saddles were relaxed in ωB97X-D3(BJ), in def2-TZVP with def2-SVP on C and H. So were that path's intermediates, and the reactants' complex and the deepest one where the potential binds them by over 34 kJ/mol, in one whole spin. That functional also gave the harmonic vibrations (by finite differences), the dipoles, the Mayer bond orders and the Hirshfeld charges, whose free atoms are spherical, spin-restricted Hartree–Fock ones.", "energies": "Single points on those structures in def2-TZVPD, with no counterpoise correction. ωB97M-V is the main method, and each molecule has the spin that is lowest in it. Open shells are unrestricted, and so is a singlet saddle, pair's complex or molecule with a partly filled d shell, where ωB97X-D3(BJ) finds that lower. Those states were tested for stability only in that functional, from which the others start. The d⁰ molecules of Cr, Ru and Os were tested too, unless a doubt says otherwise, but are taken as open shells only where all four functionals prefer that by 8 kJ/mol or more, since exact exchange favours it. Other singlet molecules are restricted and untested. r²SCAN has no exact exchange, and usually puts barriers too low. Spin–orbit coupling is left out, but for the levels of free O, OH and halogen atoms, which are from separate first-order PBE0 runs in our DFT code.", "CCSD(T)": "On restricted Hartree–Fock orbitals with a frozen core, in def2-TZVPP, plus MP2's change on going to def2-QZVPP. It isn't extrapolated to a complete basis. Transition metals' outer s and p shells, and the d shells of Ga to Br and In to I, are correlated in these valence bases with no counterpoise correction, which overbinds their saddles and complexes (by up to 26 kJ/mol, or 39%, in a few tests in MP2).", "thermal_terms": "Ideal gases at 1 bar, of rigid rotors with unscaled harmonic vibrations, each in one conformer. The entropy of modes under about 100 cm⁻¹ is damped by Grimme's formula. All the methods share these terms.", "rates": "Transition-state theory from the free reactants over each saddle, with Eckart's tunnelling. That is in series with their meeting, as hard spheres 5 Å across, and with the products' parting, by detailed balance with such a meeting (or for a single product, with its falling apart at kT/h). They're forward rates, in the limit of high pressure, with any complex in a steady state. An error of 10 kJ/mol changes one eightfold at 300 °C. The shared entropies' error can be tenfold too, and isn't in the spread."}, "known_errors": ["Against measurements on small molecules, ωB97M-V missed three of our five marks. Its reaction enthalpies are off by 7 kJ/mol on average (8%) in 27 cases with no transition metal, which passed, and by 20 (24%) in 14 with one, which missed. Its 16 rates of abstraction are off threefold on average, which passed. Its 12 other rates are off twentyfold, and their changes between like cases by 106%, which missed. The worst are its only two of transition metals: Ti(NMe2)4 with NH3 is ten million times too slow, for no known reason, and Fe(CO)4 with H2, which changes spin, 20,000 times too fast. Its 20 activation energies are off by 7 kJ/mol (42%), which missed. In that order CCSD(T), which lacks that Ti case, is off by 6%, 16%, elevenfold, eightfold and 21%. Four more cases have no calculated rate. Nearly all the rates are of silanes and germanes, and none is of Mo, W, Ru, Rh or Ir, nor of an exchange between centres, a silylation, an addition to an oxo or a transfer of O.", "In 47 random cases with a rate, most of them small, a separate search from other random starts gave one over ten times higher in 1 (2%), by 300,000 times, and over ten times lower in 2.", "DFT refines only the potential's lowest saddle for a stage, unless that fails. "], "molecules": {"Nb(CH3)3Cl2": {"spin": "singlet", "reacting_bonds": ["Nb–C 2.13 Å, order 1.13"], "charges_e": ["Nb +0.79"], "dipole_D": 0.05, "symmetry_number": 6}, "SiH2Cl2": {"spin": "singlet", "reacting_bonds": ["Si–Cl 2.04 Å, order 1.18"], "charges_e": ["Si +0.35"], "dipole_D": 1.23, "symmetry_number": 2}, "Nb(CH3)2Cl3": {"spin": "singlet", "reacting_bonds": ["Nb–Cl 2.27 Å, order 1.08"], "charges_e": ["Nb +0.77"], "dipole_D": 1.33, "symmetry_number": 2}, "SiH2ClCH3": {"spin": "singlet", "reacting_bonds": ["Si–C 1.86 Å, order 1.13"], "charges_e": ["Si +0.35"], "dipole_D": 1.95, "symmetry_number": 1}}, "reaction_enthalpy_at_298_K_kJ_mol": {"ωB97M-V": -61.1, "PW6B95-D3(BJ)": -66.1, "PBE0-D3(BJ)": -65.9, "r²SCAN-D4": -67.7, "CCSD(T)": -64.6, "range": "6.6 kJ/mol, 10% of their mean size", "signs": "agree"}, "of_which_zero_point_kJ_mol": 4.7, "reaction_entropy_at_298_K_J_mol_K": 2.1, "ωB97M-V_reaction_free_energy_at_1_bar_kJ_mol": {"100 °C": -62.4, "200 °C": -63.4, "300 °C": -64.5, "400 °C": -65.7}, "paths": [{"whole_spin": "singlet", "tries": 152, "path": "The lowest found. A lower one may exist.", "stages": [{"saddle_between": "the reactants' complex and the products' complex, by descents on the potential, whose saddle is like this one", "imaginary_mode_cm-1": "215i", "enthalpy_over_the_free_reactants_at_298_K_kJ_mol": {"ωB97M-V": 139.6, "PW6B95-D3(BJ)": 128.3, "PBE0-D3(BJ)": 133.9, "r²SCAN-D4": 141.1, "range": "12.8 kJ/mol, 9% of their mean size", "signs": "agree"}, "of_which_zero_point_kJ_mol": 8.6, "entropy_at_298_K_J_mol_K": -194.4, "parting": ["Nb–C 2.19 Å, order 0.86", "Si–Cl 2.21 Å, order 0.80"], "forming": ["Nb–Cl 2.74 Å, order 0.40", "Si–C 2.42 Å, order 0.34"], "charge_on_the_first_reactants_atoms_e": 0.08, "structure_Å": "Nb 0.00 0.00 0.00; C 2.09 -0.39 0.55; H 2.94 -0.18 1.21; H 2.49 -0.73 -0.42; H 1.61 -1.24 1.08; C -1.78 1.08 0.50; H -1.69 2.16 0.43; H -2.43 0.70 -0.31; H -2.21 0.78 1.47; C -0.23 -1.18 -1.77; H -1.27 -1.05 -2.14; H 0.46 -0.85 -2.56; H -0.07 -2.24 -1.56; Cl 0.45 1.80 -1.38; Cl -0.96 -1.75 1.19; Cl 3.71 1.80 -0.59; Si 2.42 1.96 1.05; H 1.96 3.34 0.81; H 3.35 1.77 2.17; Cl 0.60 1.49 2.21"}], "lowest_complexes_found": [{"what": "the reactants' complex", "enthalpy_over_the_free_reactants_at_298_K_kJ_mol": {"ωB97M-V": -13.2, "PW6B95-D3(BJ)": -15.7, "PBE0-D3(BJ)": -12.5, "r²SCAN-D4": -9.0, "range": "6.7 kJ/mol, 53% of their mean size", "signs": "agree"}, "entropy_at_298_K_J_mol_K": -144.0, "parting": ["Nb–C 2.13 Å, order 1.14", "Si–Cl 2.05 Å, order 1.12"], "forming": ["Nb–Cl 3.82 Å, order 0.04", "Si–C 4.15 Å, order 0.00"], "charge_on_the_first_reactants_atoms_e": -0.01}]}], "rates": {"°C": [100, 200, 300, 400], "log10_rate_constant_cm3_per_molecule_and_s": {"ωB97M-V": [-36.1, -31.7, -28.8, -26.7], "PW6B95-D3(BJ)": [-34.5, -30.4, -27.8, -25.9], "PBE0-D3(BJ)": [-35.3, -31.1, -28.3, -26.3], "r²SCAN-D4": [-36.3, -31.9, -28.9, -26.9], "range": [1.8, 1.5, 1.1, 1.0]}, "ωB97M-V_log10_chance_per_collision": [-26.5, -22.2, -19.3, -17.3], "ωB97M-V_limited_at_300_°C_by": "a saddle", "ωB97M-V_tunnelling_factor_at_the_highest_saddle": [1.0, 1.0, 1.0, 1.0]}, "run_times": ["search over shapes, conformers and spins, with the learned potential OrbMol-v2, 4 runs (5 to 15 atoms): 13 to 43 s each on 4 vCPUs (AMD EPYC, Intel Xeon).", "ωB97X-D3(BJ) relaxations and vibrations, and single points in four functionals, in PySCF, 2 runs (12 to 15 atoms): 597 to 662 s each on 8 vCPUs (AMD EPYC).", "ωB97X-D3(BJ) relaxations and vibrations, and single points in four functionals, in PySCF, 2 runs (5 to 8 atoms): 65 to 66 s each on 4 vCPUs (AMD EPYC).", "search for a reaction's path, with the learned potential OrbMol-v2, 2 runs (20 atoms): 713 to 763 s each on 16 vCPUs (AMD EPYC).", "ωB97X-D3(BJ) saddle search and vibrations, and single points in four functionals, in PySCF (20 atoms): 1,406 s on 16 vCPUs (AMD EPYC).", "ωB97X-D3(BJ) relaxation of a complex, its vibrations, and single points in four functionals, in PySCF (20 atoms): 1,462 s on 16 vCPUs (AMD EPYC).", "CCSD(T) in a triple-zeta basis, and MP2 in that and a quadruple-zeta one, in PySCF, 2 runs (12 to 15 atoms): 1,264 to 2,659 s each on 16 vCPUs (AMD EPYC, Intel Xeon).", "CCSD(T) in a triple-zeta basis, and MP2 in that and a quadruple-zeta one, in PySCF, 2 runs (5 to 8 atoms): 63 to 145 s each on 4 vCPUs (AMD EPYC)."]}